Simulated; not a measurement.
{"property": "ideal biaxial strength", "host": "BAs", "host_structure": "zinc-blende", "load": "biaxial tension in (1 1 0)", "series": ["Ideal strengths of zinc-blende BAs", "The ideal strength of zinc-blende crystals in biaxial tension in (1 1 0)"], "definition": "The crystal is stretched equally along x and y, in (1 1 0), as in a strained film. It is free along the normal, and its atoms relax. The stress is the mean of xx and yy. The x axis is along [0 0 1]. The ideal strength is the first peak of the true stress against the engineering strain, along a path that keeps the cell's periodicity and the symmetry that the load leaves. It is an upper bound for a crystal with no defects, and real ones usually fail far below it.", "method": "r²SCAN, PBEsol and RPBE each relaxed the crystal and followed its own path, in VASP 6.6.1 (a patched build), in a cell of 2 atoms with 10,648 k-points and Gaussian smearing of 0.1 eV. All values are from plane waves to 600 eV and the PAW datasets B_GW and As_d. Stresses were corrected for the basis's Pulay stress. An optimiser of ours relaxed whatever the load's symmetry leaves free, until what was left should change the stress by about 1% or 0.02 GPa, though a point, even the peak, can be some 6% high where the crystal is about to give way. The highest point was then nudged, within that symmetry, and relaxed again more tightly. A fall of under 2% or 0.03 GPa isn't counted as a peak. The peak is the highest calculated point, so its strain can be off by half a step, and its stress can be about 2% low. HSE06 is a single point at r²SCAN's peak, on 216 k-points. Its stress is the slope of its energy along that path, with r²SCAN's change to the finer mesh added, so it only estimates its own peak. The runs had no spin, and at the highest stress a start from parallel moments found no lower state. r²SCAN's path was tested near its highest stress, and further back if it was unstable there. The test took the phonons by finite displacements (Phonopy), at the 16 wavevectors of a supercell of 32 atoms with 64 k-points, and long waves in every direction from the elastic constants under that stress. It misses instabilities at other wavevectors, and any that has healed by that strain. Wavevectors are in the conventional cell's reciprocal vectors. Gaps are those on the k-mesh. There is no spin–orbit coupling, zero-point motion or temperature.", "known_errors": "Values of this sort haven't been checked against measurements. In a sample of cases, a finer k-mesh with less smearing moved most peaks by under 1%, but several metals' by up to 7%. Where a curve pauses, the mesh can also decide whether that pause counts as the first peak, and so change the value severalfold. Single points in a second code, our DFT code, on the same structures gave most peak stresses within 2%, and all over 1 GPa within 6%. Where PBEsol's peak was estimated in the same way as HSE06's, as a test, it missed that functional's own by 1% at the median, but by over 10% in a few cases.", "peak_stress_GPa": {"r2SCAN": 27.2, "PBEsol": 27.5, "RPBE": 23.7, "HSE06": 29.1}, "agreement": "The methods span 5.4 GPa, or 20% of their mean size.", "strain_at_the_peak_percent": {"r2SCAN": 16.0, "PBEsol": 16.0, "RPBE": 16.0}, "how_the_path_ends": {"r2SCAN, PBEsol and RPBE": "The stress passes through a smooth peak."}, "earlier_instability": "In r²SCAN no tested phonon or long wave is clearly unstable at a strain of 14.0%, where the stress is 98% of its highest.", "peak_stress_over_modulus_under_this_load_r2SCAN": 0.075, "unstrained_crystal": {"space_group": "F-43m (216)", "conventional_cell_to_which_the_indices_refer": {"r2SCAN": {"a_ang": 4.786}, "PBEsol": {"a_ang": 4.767}, "RPBE": {"a_ang": 4.839}}, "modulus_under_this_load_from_the_elastic_constants_r2SCAN_GPa": 365, "the_same_from_a_parabola_through_the_path's_first_three_points_r2SCAN_GPa": 366, "structure_r2SCAN": {"cell_ang": [[2.393, -1.692, 1.692], [2.393, 1.692, 1.692], [0.0, 0.0, 3.384]], "atoms_ang": ["B 0.000 0.000 0.000", "As 1.196 0.000 1.692"]}}, "path_r2SCAN": {"columns": ["strain_percent", "stress_GPa", "energy_meV_per_atom", "volume_change_percent", "strain_along_z_percent", "the_B–As_bond_that_stretches_most_ang", "gap_eV"], "rows": ["0.0 | 0.0 | 0.0 | 0.0 | 0.0 | 2.072 | 1.37", "0.8 | 2.84 | 2.0 | 1.4 | -0.2 | 2.087 | 1.31", "2.0 | 6.77 | 12.1 | 3.6 | -0.5 | 2.109 | 1.22", "4.0 | 12.5 | 46.1 | 7.3 | -0.8 | 2.148 | 1.12", "6.0 | 17.2 | 99.1 | 11.2 | -1.0 | 2.19 | 1.04", "8.0 | 20.8 | 168.2 | 15.2 | -1.2 | 2.233 | 1.0", "10.0 | 23.6 | 250.4 | 19.4 | -1.3 | 2.279 | 0.99", "12.0 | 25.6 | 342.9 | 23.7 | -1.4 | 2.328 | 0.83", "14.0 | 26.8 | 442.9 | 28.0 | -1.5 | 2.379 | 0.68", "16.0 | 27.2 | 547.8 | 32.5 | -1.6 | 2.435 | 0.26", "18.0 | 27.0 | 654.7 | 37.0 | -1.6 | 2.493 | 0.0", "20.0 | 26.0 | 760.7 | 41.5 | -1.7 | 2.558 | 0.0"]}, "tests_of_stability_r2SCAN": {"columns": ["strain_percent", "lowest_phonon", "stiffness_of_the_softest_long_wave_GPa"], "rows": ["14.0 | 4.07 THz at q = (0.5, -0.5, 0) | 24.7"]}, "path_PBEsol_strain_percent_and_stress_GPa": "0.0 0.01; 0.8 2.79; 2.0 6.69; 4.0 12.4; 6.0 17.0; 8.0 20.8; 10.0 23.7; 12.0 25.8; 14.0 27.0; 16.0 27.5; 18.0 27.5; 20.0 26.7", "path_RPBE_strain_percent_and_stress_GPa": "0.0 -0.01; 0.8 2.54; 2.0 6.05; 4.0 11.1; 6.0 15.2; 8.0 18.4; 10.0 20.8; 12.0 22.5; 14.0 23.4; 16.0 23.7; 18.0 23.3; 20.0 22.3", "at_the_highest_stress_r2SCAN": {"space_group": "Imm2 (44)", "stresses_xx_yy_zz_yz_xz_xy_GPa_tension_positive": [28.8, 25.6, -0.03, 0.0, 0.0, 0.0], "bonds_in_the_cell_with_their_lengths_unstrained_and_here_ang": ["2 B–As: 2.07 to 2.43", "2 B–As: 2.07 to 2.13"], "structure": {"cell_ang": [[2.776, -1.963, 1.666], [2.776, 1.963, 1.666], [0.0, 0.0, 3.331]], "atoms_ang": ["B 0.026 0.000 0.000", "As 1.362 0.000 1.666"]}}, "gaps_there_on_HSE06's_mesh_eV": {"HSE06": 0.68, "r2SCAN": 0.26}, "run_times": ["r²SCAN relaxation of the crystal, in VASP (2 atoms): 215 s on 16 vCPUs (AMD EPYC).", "r²SCAN relaxations along the path, in VASP, 2 runs (2 atoms): 583 to 1,255 s each on 16 vCPUs (AMD EPYC).", "r²SCAN single point at the peak, and a trial of moments, in VASP (2 atoms): 361 s on 16 vCPUs (AMD EPYC).", "HSE06 single point at the peak, in VASP (2 atoms): 250 s on 32 vCPUs (Intel Xeon).", "r²SCAN single point at the peak, in VASP (2 atoms): 16 s on 16 vCPUs (AMD EPYC).", "r²SCAN phonons and stiffness of the unstrained crystal, in VASP (32 atoms): 1,911 s on 32 vCPUs (AMD EPYC).", "r²SCAN phonons and stiffness of the strained crystal, in VASP (32 atoms): 1,797 s on 32 vCPUs (Intel Xeon).", "PBEsol relaxation of the crystal, in VASP (2 atoms): 19 s on 16 vCPUs (Intel Xeon).", "PBEsol relaxations along the path, in VASP (2 atoms): 686 s on 16 vCPUs (AMD EPYC).", "RPBE relaxation of the crystal, in VASP (2 atoms): 25 s on 16 vCPUs (AMD EPYC).", "RPBE relaxations along the path, in VASP (2 atoms): 607 s on 16 vCPUs (AMD EPYC)."]}